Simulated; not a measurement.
{"formula": "Sc3CuGa5", "space_group": "P-62m", "property": "orbital make-up of the electronic states", "method": {"name": "r²SCAN, with Löwdin's projections of the states", "program": "our DFT code", "known_error": "In our tests on 61 crystals, our DFT code and VASP agreed within 0.05 eV on a centre and 1 point on a share nine times in ten, but another choice of orbitals often changes a share by 10 to 60% of itself, and typically moves a centre by 0.1 eV, or by 0.3 for an early metal's d and 0.7 for a metal's p."}, "notes": ["Our DFT code projects the states on free atoms' orbitals, made orthogonal by Löwdin's method, and our own script averages over energy, so counts and shares are approximate.", "A shell's centre is the mean energy of the middle 80% of its filled states, over all its element's atoms, and its marks are the means around their 10% and 90% points. Its count includes its share of the bonds, so a formally empty shell has one too.", "Energies are from the Fermi level, and states are counted down to −12 eV, or −17 for Sc 3d, Ga 4s and Ga 4p. A shell may have gaps between its marks, so its centre is a mean and needn't be a level. Weight in a distant band can pull a mark far out, and the centre too.", "Densities of states are of both spins, and are converged to about 5%, except beside narrow peaks and in dips. Those at the Fermi level are averaged over about 0.1 eV, so beside a steep edge they take in its tail.", "The rest of the states lies in shells that aren't named, such as most elements' outer s, or in no orbital, as between the atoms. Most metals' empty p shells aren't projected on, so their neighbours' counts and shares take in part of that weight.", "The d shell of Sc is wide enough to take in part of the neighbours' states, so its weight in the filled states and at the Fermi level can be too high."], "structure": {"cell": {"a": 6.627, "c": 4.021}, "sites": [["Sc", "3f", 0.4137, 0, 0], ["Cu", "1a", 0, 0, 0], ["Ga", "2d", "1/3", "2/3", 0.5], ["Ga", "3g", 0.7575, 0, 0.5]], "relaxed_in": "r²SCAN", "starting_structure": "a guess, made by putting other elements into another crystal's structure, and relaxing or resizing it with learned potentials"}, "values": {"filled_shells": {"Sc 3d": {"electrons_per_atom": 1.9, "centre_eV": -2.06, "lower_mark_eV": -6.1, "upper_mark_eV": -0.3}, "Cu 3d": {"electrons_per_atom": 9.7, "centre_eV": -4.02, "lower_mark_eV": -4.6, "upper_mark_eV": -3.2}, "Ga 4s": {"electrons_per_atom": 1.1, "centre_eV": -7.21, "lower_mark_eV": -10.0, "upper_mark_eV": -3.0}, "Ga 4p": {"electrons_per_atom": 2.5, "centre_eV": -3.44, "lower_mark_eV": -8.0, "upper_mark_eV": -1.1}}, "states_at_the_fermi_level_per_eV_per_atom": 0.47, "mean_states_per_eV_per_atom_in_ranges_from_the_fermi_level": {"−1.5 to 0 eV": 0.4, "−0.3 to 0 eV": 0.38, "0 to 0.3 eV": 0.41, "0 to 1.5 eV": 0.57}, "shares_at_the_fermi_level_percent": {"Sc 3d": 52, "Ga 4p": 28, "Ga 4s": 11, "Cu 3d": 4, "the rest": 5}, "states_at_the_fermi_level_per_eV_per_atom_of_its_element": {"Sc 3d": 0.73, "Cu 3d": 0.18, "Ga 4s": 0.093, "Ga 4p": 0.23}}, "ground_state": {"method": "r²SCAN", "program": "our DFT code", "energy_above_hull_meV_per_atom": 0, "magnetic_order": "none"}, "notes_on_the_results": {"notes": ["Within 1.5 eV of the Fermi level the density of states, per eV and atom and averaged over about 0.1 eV, is highest (1.06) at +1.20 eV. It stays above half of that from +0.88 to +1.38 eV. Within 1.5 eV of the Fermi level it is lowest (0.18) at −0.50 eV."]}, "run_times": {"this_property": ["Our DFT code, r²SCAN single point with density of states (9 atoms, 324 k-points, 2,304-point k-mesh for the density of states): 23 s on 16 vCPUs (AMD EPYC)."]}}